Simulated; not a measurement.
{"formula": "FrNaCdSe2", "space_group": "I-4m2", "property": "band gap", "method": {"name": "HSE06, without phonons or spin–orbit coupling, but for the values that name the coupling", "program": "dft", "known_error": "In our tests on 150 semiconductors to which it gave 1 to 4 eV, HSE06 missed the measured gap by 0.3 eV on average, and was up to about 1 eV too narrow in ionic ones."}, "notes": ["The change that spin–orbit coupling makes to the gap is from HSE06 made self-consistent with it.", "In our tests on 16 gaps under 4 eV, HSE06 with the coupling was 0.2 eV narrower than measured on average, and it can be 1 eV narrower in an ionic crystal.", "The remaining notes are on the crystal's structure and ground state.", "Nearly all the compounds of Fr from which the hull is built are copies of like elements' compounds, so a missing competing phase is likelier than usual."], "structure": {"cell": {"a": 4.554, "c": 14.812}, "sites": [["Fr", "2a", 0, 0, 0], ["Na", "2c", 0, 0.5, 0.25], ["Cd", "2d", 0, 0.5, 0.75], ["Se", "4e", 0, 0, 0.3545]], "relaxed_in": "r²SCAN+rVV10", "starting_structure": "a guess, made by putting other elements into another crystal's structure, with its cell estimated from like compounds, by learned potentials and a fit to DFT's volumes"}, "values": {"band_gap_eV": 2.09, "gap_type": "direct", "valence_top_at": "Γ", "conduction_bottom_at": "Γ", "least_direct_gap_eV": 2.09, "band_gap_with_spin_orbit_eV": 1.96, "least_direct_gap_with_spin_orbit_eV": 1.96}, "ground_state": {"method": "r²SCAN+rVV10", "program": "dft", "energy_above_hull_meV_per_atom": 0, "band_gap_eV": 1.67, "band_gap_with_spin_orbit_eV": 1.56, "magnetic_order": "none"}, "run_times": {"this_property": ["HSE06 single point with band energies (5 atoms, 75 k-points, bands at 2 k-points): 10 s on 16 vCPUs (AMD EPYC).", "HSE06 single point (5 atoms, 32 k-points): 8 s on 16 vCPUs (Intel Xeon).", "HSE06+SOC single point (5 atoms, 32 k-points): 68 s on 16 vCPUs (AMD EPYC).", "Together these used 23 vCPU-minutes."]}}